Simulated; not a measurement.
{"material": "P2₁/c SrNb₂O₆(101) on P2₁ Te₂O₅(001)", "family": "junctions of semiconductors and insulators", "design": {"substrate": "Te2O5", "film": "SrNb2O6", "fit": 1}, "method": "One abrupt interface between two stoichiometric slabs in vacuum, at 0 K, with the film strained to the substrate. Indices are on the axes of each space group's standard setting. Each crystal was relaxed beforehand in r²SCAN+rVV10 in VASP. The learned potential PET-MAD ranked its faces and endings, and with D3 chose the arrangement, and but for magnetic metals and some other magnets set the film's thinning and inner displacements and each slab's far face, which DFT holds as they are. r²SCAN+rVV10 in our DFT code (PAW, 480 eV, dipole correction) relaxed up to 6 Å on each side of the interface, and the same atoms of each slab alone, for up to three pairs of endings. The values are those of the pair with the highest work of separation less the cost of its two cuts, which is the potential's less what the bare slabs gain in DFT. Band edges are those of the unstrained bulk crystals in HSE06, plus any spin–orbit shift from r²SCAN in VASP, lined up by the atoms' potentials in each slab's middle, and followed to the interface along any field there.", "check_against_measurements": {"summary": "The valence offsets were compared with published measurements on 103 pairs, whatever face was measured, and the conduction offsets on 40, many of them derived from measured gaps. They were 0.91 and 0.93 eV off (root mean square). Half of the valence offsets were within 0.38 eV, but 19 missed by over 1 eV, and the worst by 3.9 eV. Sorted afterwards, those with a face that is said to be made neutral by a partly filled plane, or with a warning of a field, did no better than predicting no change, and those with a gap of over 6 eV were about 1.2 eV off. The work and the dipole are unchecked. About a fifth of the library was added after this comparison: most of its magnets, ordered alloys and semimetals, every crystal of over 24 atoms, and those with Pr, Nd or a noble gas.", "properties": {"valence offset": {"bar": "missed, with a mean error in a change of 0.92 eV, against a bar of 0.35 and 1.76 for predicting no change", "least_change_taken_as_resolved": "0.95 eV"}, "conduction offset": {"bar": "missed, with a mean error in a change of 0.70 eV, against a bar of 0.35 and 1.42 for predicting no change", "least_change_taken_as_resolved": "0.95 eV"}}}, "warnings": ["Only those faces of SrNb₂O₆ that have small cells were tried, so it may have one of lower energy.", "Nothing tests how far the two crystals would react in time, or whether this interface could be grown. Other faces, endings or oxygen contents can give very different values."], "caution": "Some of these results are doubtful; see the notes after them.", "substrate": {"formula": "Te2O5", "space_group": "P2_1", "lattice_lengths_A": [5.371, 4.681, 7.903], "face": "(001)", "cells_in_the_ending": 1, "outer_planes_before_relaxing": "O, Te at 0.8 Å, O₂ at 2.1 Å, O₂ at 3.0 Å (the cut goes through a plane of O₂, and leaves it partly filled, with O)", "on_the_relaxed_bare_face": "each element's outermost atom lies at a depth of 0.0 Å for O and 0.8 Å for Te", "hse06_gap_eV": 3.33, "r2scan_rvv10_gap_without_spin_orbit_coupling_eV": 2.56, "spin_orbit_coupling_included": true, "bare_ionisation_energy_eV": 8.29, "bare_electron_affinity_eV": 4.95}, "film": {"formula": "SrNb2O6", "space_group": "P2_1/c", "lattice_lengths_A": [7.688, 5.586, 11.003], "face": "(101)", "cells_in_the_ending": 1, "outer_planes_before_relaxing": "O, O₂ at 0.6 Å, Nb₂O₂ at 1.0 Å, SrO at 1.5 Å (the cut goes through a plane of O₂, and leaves it partly filled, with O)", "on_the_relaxed_bare_face": "each element's outermost atom lies at a depth of 0.0 Å for O, 1.3 Å for Sr and 1.5 Å for Nb", "note": "The lattice lengths are the unstrained crystal's, and the bare levels the strained film's.", "hse06_gap_eV": 4.51, "r2scan_rvv10_gap_without_spin_orbit_coupling_eV": 3.51, "spin_orbit_coupling_included": true, "bare_ionisation_energy_eV": 8.41, "bare_electron_affinity_eV": 3.9}, "fit": "1 cell of SrNb₂O₆(101) on 3 of Te₂O₅(001), with [010] along [100], in 75.4 Å² and 234 atoms; the film is strained by +4.3% and −3.9% in the plane and +0.4% along its normal", "values": {"valence_offset_eV": -0.08, "conduction_offset_eV": 1.09, "work_of_separation_J_per_m2": 0.99, "shortest_distance_across_A": 1.91, "interface_dipole_eV": 0.04, "alignment": "between types I and II, as the two valence edges are nearly level"}, "standard_errors": {}, "definitions": {"valence_offset_eV": "The film's valence edge less the substrate's.", "conduction_offset_eV": "The film's conduction edge less the substrate's.", "work_of_separation_J_per_m2": "The energy to part the interface into two relaxed slabs, with the film still strained.", "shortest_distance_across_A": "The shortest distance between an atom of the substrate and one of the film.", "interface_dipole_eV": "How far joining raises the film's levels against the substrate's, from where a common vacuum level puts them."}, "search": ["the learned potential PET-MAD, with D3's dispersion, relaxed 32 placings, and has a work of separation of 1.01 J/m² for this one", "Te₂O₅ ends, before relaxing and in one cell of its face, in O, Te at 0.8 Å, O₂ at 2.1 Å, O₂ at 3.0 Å (the cut goes through a plane of O₂, and leaves it partly filled, with O)", "SrNb₂O₆ ends, before relaxing and in one cell of its face, in O, O₂ at 0.6 Å, Nb₂O₂ at 1.0 Å, SrO at 1.5 Å (the cut goes through a plane of O₂, and leaves it partly filled, with O)"], "other_endings": [], "bonding": "shortest distance across 1.91 Å (Nb–O, the film's atom first); contacts within 1.17 times their covalent radii and 0.7 Å of both atoms' shortest: Nb–O 2.7 per nm² at 1.91–2.10 Å, O–Te 2.7 per nm² at 1.99–2.13 Å, Sr–O 2.7 per nm² at 2.54–2.65 Å", "structure": {"cell_A": [[0.0, 5.371, 0.0], [-14.042, 0.0, 0.0], [0.0, 0.0, 56.0]], "symbols": "O Te O O O O Te Te O O O O Te O O Te O O O O Te Te O O O O Te O O Te O O O O Te Te O O O O Te O O Te O O O O Te Te O O O O Te O O Te O O O O Te Te O O O O Te O O Te O O O O Te Te O O O O Te O O Te O O O O Te Te O O O O Te O O Te O O O O Te Te O O O O Te O O Te O O O O Te Te O O O O Te O O O O O Nb O Nb Sr O O Sr Nb O Nb O O O O O O O O Nb O Nb Sr O O Sr Nb O Nb O O O O O O O O Nb O Nb Sr O O Sr Nb O Nb O O O O O O O O Nb O Nb Sr O O Sr Nb O Nb O O O O O O O O Nb O Nb Sr O O Sr Nb O Nb O O O O O O O O Nb O Nb Sr O O Sr Nb O Nb O O O O", "substrate_atoms": 126, "positions_from_the_learned_potential_A": [[-7.6, 0.84, 6.74], [-9.09, 1.3, 7.62], [-8.41, 2.68, 8.85], [-8.94, 5.3, 9.0], [-6.36, 1.24, 9.82], [-6.29, 3.91, 9.86], [-7.53, 2.62, 10.53], [-5.21, 5.28, 10.68], [-8.63, 3.98, 11.35], [-8.69, 1.3, 11.38], [-6.57, 2.54, 12.19], [-6.04, 5.24, 12.37], [-7.01, 1.25, 13.55], [-5.37, 1.57, 14.39], [-7.71, 2.97, 14.49], [-9.35, 3.29, 15.32], [-8.38, 4.67, 16.5], [-8.92, 2.01, 16.69], [-6.3, 3.3, 17.49], [-6.31, 0.62, 17.53], [-7.53, 4.66, 18.16], [-5.19, 1.94, 18.35], [-8.65, 0.62, 18.98], [-8.64, 3.31, 19.02], [-6.58, 4.59, 19.82], [-6.04, 1.94, 20.0], [-7.01, 3.32, 21.18], [-5.37, 3.63, 22.02], [-7.71, 5.04, 22.11], [-9.35, 5.35, 22.95], [-8.33, 1.37, 24.12], [-8.95, 4.03, 24.28], [-6.51, 5.12, 25.17], [-6.14, 2.46, 25.24], [-7.54, 1.28, 25.82], [-5.21, 3.96, 26.04], [-8.49, 2.81, 26.61], [-8.96, 0.12, 26.55], [-6.77, 1.06, 27.53], [-5.97, 3.87, 27.81], [-7.51, 4.88, 28.66], [-7.16, 0.9, 29.95], [-2.92, 0.84, 6.74], [-4.41, 1.3, 7.62], [-3.73, 2.68, 8.85], [-4.26, 5.3, 9.0], [-1.68, 1.24, 9.82], [-1.61, 3.91, 9.86], [-2.85, 2.62, 10.53], [-0.53, 5.28, 10.68], [-3.95, 3.98, 11.35], [-4.0, 1.3, 11.38], [-1.89, 2.54, 12.19], [-1.36, 5.24, 12.37], [-2.33, 1.25, 13.55], [-0.69, 1.57, 14.39], [-3.03, 2.97, 14.49], [-4.67, 3.29, 15.32], [-3.7, 4.67, 16.5], [-4.24, 2.01, 16.69], [-1.62, 3.3, 17.49], [-1.63, 0.62, 17.53], [-2.85, 4.66, 18.16], [-0.5, 1.94, 18.35], [-3.97, 0.62, 18.98], [-3.96, 3.31, 19.02], [-1.9, 4.59, 19.82], [-1.36, 1.94, 20.0], [-2.33, 3.32, 21.18], [-0.69, 3.63, 22.02], [-3.03, 5.04, 22.11], [-4.67, 5.35, 22.95], [-3.67, 1.35, 24.2], [-4.28, 4.08, 24.34], [-1.79, 5.14, 25.22], [-1.48, 2.45, 25.28], [-2.89, 1.26, 25.91], [-0.5, 3.93, 26.0], [-3.82, 2.79, 26.67], [-4.2, 0.07, 26.72], [-2.04, 1.11, 27.61], [-1.17, 3.81, 27.78], [-2.23, 4.97, 28.94], [-1.1, 0.82, 29.88], [-12.28, 0.84, 6.74], [-13.77, 1.3, 7.62], [-13.09, 2.68, 8.85], [-13.62, 5.3, 9.0], [-11.04, 1.24, 9.82], [-10.97, 3.91, 9.86], [-12.21, 2.62, 10.53], [-9.89, 5.28, 10.68], [-13.31, 3.98, 11.35], [-13.37, 1.3, 11.38], [-11.25, 2.54, 12.19], [-10.72, 5.24, 12.37], [-11.69, 1.25, 13.55], [-10.05, 1.57, 14.39], [-12.39, 2.97, 14.49], [-14.03, 3.29, 15.32], [-13.06, 4.67, 16.5], [-13.6, 2.01, 16.69], [-10.98, 3.3, 17.49], [-10.99, 0.62, 17.53], [-12.21, 4.66, 18.16], [-9.87, 1.94, 18.35], [-13.33, 0.62, 18.98], [-13.32, 3.31, 19.02], [-11.26, 4.59, 19.82], [-10.72, 1.94, 20.0], [-11.69, 3.32, 21.18], [-10.05, 3.63, 22.02], [-12.39, 5.04, 22.11], [-14.03, 5.35, 22.95], [-13.06, 1.33, 24.19], [-13.63, 4.04, 24.31], [-11.22, 5.09, 25.17], [-10.83, 2.39, 25.23], [-12.25, 1.24, 25.88], [-9.9, 3.91, 25.94], [-13.15, 2.76, 26.63], [-13.5, 0.03, 26.73], [-11.33, 1.16, 27.61], [-10.67, 3.79, 27.7], [-11.4, 5.1, 28.92], [-9.87, 0.27, 29.75], [-8.8, 1.91, 49.26], [-1.51, 0.39, 48.86], [-12.54, 4.32, 48.47], [-5.65, 1.29, 48.37], [-9.63, 2.32, 47.8], [-3.46, 3.16, 48.23], [-2.37, 4.68, 47.74], [-13.72, 2.16, 47.95], [-11.3, 1.4, 47.75], [-9.84, 4.22, 47.58], [-7.3, 5.13, 47.4], [-4.66, 2.05, 47.13], [-3.54, 0.37, 46.77], [-11.68, 4.9, 47.03], [-1.01, 3.92, 46.75], [-8.35, 1.84, 46.54], [-5.8, 3.42, 46.41], [-13.25, 0.6, 46.12], [-12.43, 3.58, 45.88], [-5.91, 1.01, 45.65], [-3.24, 2.52, 45.33], [-10.49, 0.26, 45.23], [-0.06, 4.66, 44.95], [-8.06, 4.12, 45.01], [-7.02, 2.37, 44.91], [-4.37, 4.69, 44.61], [-1.67, 0.2, 44.52], [-0.56, 2.86, 44.3], [-12.07, 1.96, 44.11], [-9.32, 5.05, 43.93], [-8.24, 1.43, 43.82], [-2.24, 2.06, 43.86], [-5.81, 2.93, 43.6], [-13.01, 5.04, 43.5], [-10.41, 3.65, 43.2], [-3.86, 0.97, 42.89], [-3.1, 3.37, 42.78], [-10.59, 0.7, 42.47], [-7.99, 4.68, 42.17], [-1.14, 1.41, 42.08], [-4.75, 2.29, 41.83], [-12.75, 2.91, 41.81], [-11.7, 4.67, 41.77], [-8.95, 2.35, 41.53], [-6.38, 1.46, 41.32], [-5.28, 4.14, 41.19], [-2.74, 5.04, 40.98], [-14.02, 1.98, 40.76], [-12.95, 0.24, 40.72], [-6.91, 4.99, 40.68], [-10.53, 4.1, 40.44], [-3.66, 1.99, 40.35], [-1.08, 3.39, 40.05], [-8.57, 0.69, 39.73], [-7.82, 3.65, 39.63], [-1.26, 0.95, 39.32], [-12.71, 2.35, 39.02], [-5.84, 0.24, 38.92], [-9.47, 4.73, 38.69], [-3.42, 4.11, 38.65], [-2.35, 2.36, 38.61], [-13.64, 4.67, 38.38], [-11.1, 0.2, 38.18], [-10.0, 2.88, 38.04], [-7.43, 1.99, 37.84], [-4.68, 5.05, 37.6], [-3.63, 1.44, 37.56], [-11.63, 2.05, 37.54], [-1.19, 2.93, 37.29], [-8.39, 5.04, 37.19], [-5.79, 3.65, 36.89], [-13.28, 0.97, 36.59], [-12.52, 3.37, 36.48], [-5.97, 0.7, 36.17], [-3.36, 4.64, 35.94], [-10.58, 1.44, 35.73], [-0.08, 2.31, 35.5], [-8.16, 2.94, 35.45], [-7.07, 4.67, 35.42], [-4.31, 2.37, 35.25], [-1.74, 1.48, 35.09], [-0.6, 4.17, 34.9], [-12.13, 5.03, 34.62], [-9.43, 1.98, 34.4], [-8.31, 0.26, 34.36], [-2.26, 5.02, 34.49], [-5.88, 4.03, 34.18], [-13.1, 1.94, 34.02], [-10.49, 3.4, 33.64], [-3.78, 0.73, 33.55], [-3.08, 3.71, 33.36], [-10.61, 0.97, 32.97], [-8.14, 2.4, 32.54], [-1.2, 0.36, 32.69], [-4.71, 4.82, 32.43], [-12.98, 3.96, 32.29], [-11.73, 2.37, 32.16], [-9.0, 4.74, 31.94], [-6.28, 0.44, 32.3], [-5.08, 2.92, 31.73], [-2.65, 2.09, 31.58], [-0.14, 5.1, 31.39], [-12.81, 1.13, 31.15], [-6.78, 2.14, 31.33], [-10.78, 3.12, 30.87], [-3.85, 5.37, 30.94], [-1.2, 3.8, 30.46], [-7.27, 3.7, 30.29]], "relaxed_positions_A": [[-7.6, 0.84, 6.74], [-9.09, 1.3, 7.62], [-8.41, 2.68, 8.85], [-8.94, 5.3, 9.0], [-6.36, 1.24, 9.82], [-6.29, 3.91, 9.86], [-7.53, 2.62, 10.53], [-5.21, 5.28, 10.68], [-8.63, 3.98, 11.35], [-8.69, 1.3, 11.38], [-6.57, 2.54, 12.19], [-6.04, 5.24, 12.37], [-7.01, 1.25, 13.55], [-5.37, 1.57, 14.39], [-7.71, 2.97, 14.49], [-9.35, 3.29, 15.32], [-8.38, 4.67, 16.5], [-8.92, 2.01, 16.69], [-6.3, 3.3, 17.49], [-6.31, 0.62, 17.53], [-7.53, 4.66, 18.16], [-5.19, 1.94, 18.35], [-8.65, 0.62, 18.98], [-8.64, 3.31, 19.02], [-6.58, 4.59, 19.82], [-6.04, 1.94, 20.0], [-7.01, 3.32, 21.18], [-5.37, 3.63, 22.02], [-7.71, 5.04, 22.11], [-9.35, 5.35, 22.95], [-8.33, 1.35, 24.11], [-8.96, 4.03, 24.26], [-6.48, 5.14, 25.13], [-6.18, 2.49, 25.21], [-7.54, 1.28, 25.8], [-5.21, 3.95, 26.01], [-8.51, 2.79, 26.57], [-8.94, 0.1, 26.51], [-6.77, 1.07, 27.48], [-5.97, 3.88, 27.78], [-7.5, 4.86, 28.64], [-7.11, 0.87, 29.9], [-2.92, 0.84, 6.74], [-4.41, 1.3, 7.62], [-3.73, 2.68, 8.85], [-4.26, 5.3, 9.0], [-1.68, 1.24, 9.82], [-1.61, 3.91, 9.86], [-2.85, 2.62, 10.53], [-0.53, 5.28, 10.68], [-3.95, 3.98, 11.35], [-4.0, 1.3, 11.38], [-1.89, 2.54, 12.19], [-1.36, 5.24, 12.37], [-2.33, 1.25, 13.55], [-0.69, 1.57, 14.39], [-3.03, 2.97, 14.49], [-4.67, 3.29, 15.32], [-3.7, 4.67, 16.5], [-4.24, 2.01, 16.69], [-1.62, 3.3, 17.49], [-1.63, 0.62, 17.53], [-2.85, 4.66, 18.16], [-0.5, 1.94, 18.35], [-3.97, 0.62, 18.98], [-3.96, 3.31, 19.02], [-1.9, 4.59, 19.82], [-1.36, 1.94, 20.0], [-2.33, 3.32, 21.18], [-0.69, 3.63, 22.02], [-3.03, 5.04, 22.11], [-4.67, 5.35, 22.95], [-3.67, 1.33, 24.19], [-4.29, 4.07, 24.32], [-1.75, 5.17, 25.19], [-1.52, 2.48, 25.25], [-2.88, 1.26, 25.89], [-0.5, 3.92, 25.97], [-3.86, 2.76, 26.64], [-4.17, 0.05, 26.67], [-2.04, 1.12, 27.57], [-1.17, 3.83, 27.74], [-2.22, 4.97, 28.91], [-1.11, 0.83, 29.83], [-12.28, 0.84, 6.74], [-13.77, 1.3, 7.62], [-13.09, 2.68, 8.85], [-13.62, 5.3, 9.0], [-11.04, 1.24, 9.82], [-10.97, 3.91, 9.86], [-12.21, 2.62, 10.53], [-9.89, 5.28, 10.68], [-13.31, 3.98, 11.35], [-13.37, 1.3, 11.38], [-11.25, 2.54, 12.19], [-10.72, 5.24, 12.37], [-11.69, 1.25, 13.55], [-10.05, 1.57, 14.39], [-12.39, 2.97, 14.49], [-14.03, 3.29, 15.32], [-13.06, 4.67, 16.5], [-13.6, 2.01, 16.69], [-10.98, 3.3, 17.49], [-10.99, 0.62, 17.53], [-12.21, 4.66, 18.16], [-9.87, 1.94, 18.35], [-13.33, 0.62, 18.98], [-13.32, 3.31, 19.02], [-11.26, 4.59, 19.82], [-10.72, 1.94, 20.0], [-11.69, 3.32, 21.18], [-10.05, 3.63, 22.02], [-12.39, 5.04, 22.11], [-14.03, 5.35, 22.95], [-13.06, 1.32, 24.18], [-13.64, 4.04, 24.29], [-11.19, 5.12, 25.14], [-10.86, 2.42, 25.2], [-12.24, 1.24, 25.86], [-9.9, 3.91, 25.91], [-13.18, 2.73, 26.6], [-13.46, 0.0, 26.69], [-11.33, 1.17, 27.57], [-10.68, 3.81, 27.65], [-11.4, 5.11, 28.88], [-9.89, 0.28, 29.71], [-8.79, 1.93, 49.23], [-1.5, 0.41, 48.82], [-12.53, 4.34, 48.43], [-5.64, 1.31, 48.34], [-9.62, 2.34, 47.76], [-3.45, 3.18, 48.2], [-2.36, 4.7, 47.71], [-13.71, 2.18, 47.91], [-11.29, 1.42, 47.72], [-9.83, 4.24, 47.54], [-7.29, 5.15, 47.37], [-4.64, 2.07, 47.1], [-3.53, 0.39, 46.74], [-11.67, 4.91, 47.0], [-1.0, 3.93, 46.71], [-8.34, 1.86, 46.5], [-5.79, 3.44, 46.38], [-13.24, 0.62, 46.09], [-12.42, 3.6, 45.84], [-5.9, 1.03, 45.62], [-3.23, 2.54, 45.3], [-10.47, 0.28, 45.19], [-0.05, 4.68, 44.92], [-8.05, 4.14, 44.98], [-7.01, 2.39, 44.87], [-4.36, 4.71, 44.58], [-1.66, 0.22, 44.49], [-0.55, 2.88, 44.26], [-12.06, 1.98, 44.08], [-9.31, 5.07, 43.9], [-8.23, 1.45, 43.79], [-2.23, 2.07, 43.83], [-5.8, 2.95, 43.56], [-13.0, 5.06, 43.47], [-10.4, 3.67, 43.16], [-3.85, 0.98, 42.86], [-3.09, 3.39, 42.75], [-10.58, 0.72, 42.44], [-7.98, 4.7, 42.14], [-1.13, 1.43, 42.04], [-4.74, 2.31, 41.8], [-12.74, 2.93, 41.78], [-11.69, 4.69, 41.74], [-8.94, 2.37, 41.5], [-6.37, 1.48, 41.28], [-5.27, 4.16, 41.16], [-2.73, 5.06, 40.95], [-14.01, 2.0, 40.73], [-12.94, 0.26, 40.68], [-6.9, 5.01, 40.65], [-10.52, 4.12, 40.41], [-3.65, 2.01, 40.32], [-1.07, 3.41, 40.01], [-8.55, 0.71, 39.7], [-7.81, 3.67, 39.6], [-1.25, 0.97, 39.29], [-12.7, 2.37, 38.99], [-5.83, 0.26, 38.89], [-9.46, 4.75, 38.65], [-3.41, 4.13, 38.62], [-2.34, 2.38, 38.58], [-13.63, 4.69, 38.35], [-11.09, 0.22, 38.14], [-9.99, 2.9, 38.01], [-7.42, 2.01, 37.8], [-4.67, 5.06, 37.56], [-3.62, 1.46, 37.53], [-11.62, 2.06, 37.5], [-1.18, 2.95, 37.26], [-8.38, 5.06, 37.16], [-5.78, 3.67, 36.86], [-13.27, 0.98, 36.55], [-12.51, 3.39, 36.44], [-5.96, 0.72, 36.13], [-3.33, 4.66, 35.9], [-10.57, 1.45, 35.7], [-0.08, 2.33, 35.48], [-8.16, 2.96, 35.41], [-7.06, 4.69, 35.4], [-4.31, 2.39, 35.22], [-1.74, 1.49, 35.05], [-0.59, 4.19, 34.86], [-12.11, 5.05, 34.6], [-9.42, 1.99, 34.37], [-8.3, 0.29, 34.34], [-2.25, 5.04, 34.46], [-5.88, 4.05, 34.15], [-13.1, 1.96, 33.99], [-10.5, 3.41, 33.6], [-3.78, 0.75, 33.5], [-3.09, 3.72, 33.33], [-10.61, 0.98, 32.93], [-8.13, 2.41, 32.5], [-1.21, 0.38, 32.65], [-4.71, 4.83, 32.43], [-13.0, 3.97, 32.25], [-11.73, 2.38, 32.14], [-9.01, 4.74, 31.92], [-6.31, 0.43, 32.26], [-5.1, 2.92, 31.72], [-2.68, 2.1, 31.54], [-0.14, 5.12, 31.35], [-12.82, 1.14, 31.11], [-6.77, 2.13, 31.31], [-10.79, 3.14, 30.84], [-3.87, 5.36, 30.91], [-1.23, 3.81, 30.4], [-7.26, 3.67, 30.22]], "largest_force_eV_per_A": 0.04}, "notes_on_the_results": {"warnings": ["Te₂O₅'s bare levels, and so the dipole, are those of its partly filled plane, and may be far from a real surface's. So may the line-up, where the crystals hardly bond.", "SrNb₂O₆'s bare levels, and so the dipole, are those of its partly filled plane, and may be far from a real surface's. So may the line-up, where the crystals hardly bond.", "The joined cell has rearranged, moving an atom of O in Te₂O₅ by 1.8 Å, and another search could end elsewhere."]}, "run_times": ["structure search with the learned potential PET-MAD and D3 (234 atoms): 819 s on 16 vCPUs (AMD EPYC).", "r²SCAN+rVV10 potentials and edges of a bulk crystal in our DFT code, 2 runs (14 to 36 atoms): 13 to 17 s each on 16 vCPUs (AMD EPYC).", "HSE06 band edges of a bulk crystal in our DFT code (14 atoms): 17 s on 16 vCPUs (AMD EPYC).", "HSE06 band edges of a bulk crystal in our DFT code (36 atoms): 12 s on 60 vCPUs (AMD EPYC).", "r²SCAN+rVV10 relaxation of a slab in our DFT code, 3 runs (108 to 234 atoms): 109 to 1,989 s each on 16 vCPUs (AMD EPYC).", "r²SCAN+rVV10 single point of a slab in our DFT code, 3 runs (108 to 234 atoms): 72 to 299 s each on 16 vCPUs (AMD EPYC, Intel Xeon)."]}